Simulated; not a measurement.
{"series": "Wet etching by OH⁻, with 3 further water molecules: Si–SiH₃, with H or SiH₃ on the centre", "what_changes": "the number of SiH₃ groups on the centre", "about": "These values are gathered from the members' own records, and the series may have further members that aren't given here. A pair of members is compared in the methods that have both. The methods disagree on it if two put it in opposite orders, each by more than any stated margin, and it's otherwise too close to tell if one is within that margin. Signs are counted likewise. A percentage is null where the mean size is within the margin. Agreement between methods doesn't show that they're right.", "quantities": [{"quantity": "the free-energy barrier at 25 °C, in kJ/mol, as the largest rise from the separate reactants, their complex or an intermediate", "methods_and_checks": ["Each cluster is a free molecule, whose name gives the bond that breaks after a dash, or as atoms 1 and 2 of its SMILES, and one step's rate isn't a film's etch rate. The functionals' values are def2-TZVPD single points by PySCF 2.15.1, in SMD water unless another continuum is named, on B3LYP-D4's structures, which a learned potential proposed, and with B3LYP-D4's vibrations. Any CCSD(T) is Psi4 1.11's DLPNO, with MP2's correction to the basis limit and ωB97M-V's solvation. The separate reactants are the cluster alone, and the etchant with its waters, each at 1 mol/L but for water, which is pure. Every method's barrier is along the path whose top is the lowest found by ωB97M-V, though it may start from a minimum beside that path, and every method's highest free energy is on that same path, which needn't be the lowest by the other methods. These calculations missed their check against measurements. ωB97M-V's barriers are 13 kJ/mol (17%) off on average for molecules in water, and order 49 of 53 clearly different pairs rightly, but its differences are about as far off as the measured ones are large. Against films' etch rates it's 27 kJ/mol (30%) off for Si, Ge and their compounds, and 44 (54%) too low for metals' oxides. It orders only 24 of 35 clear pairs of films rightly, and wrongly makes nitride faster than silica in dilute HF, and Ge slower than Si in H₂O₂.", "Water's own path also runs in such a bath, so a barrier above water's doesn't mean that this etchant slows the step."], "members": [{"member": "SiH₃–SiH₃", "note": "Associative.", "ωB97M-V": 50.4, "PBE0-D3(BJ)": 53.5, "r²SCAN-D4": 49.5, "LC-ωPBE-D3(BJ)": 57.0, "CCSD(T)": 56.0, "ωB97M-V in C-PCM": 43.5}, {"member": "SiH₂(SiH₃)–SiH₃", "note": "Associative.", "ωB97M-V": 54.0, "PBE0-D3(BJ)": 58.5, "r²SCAN-D4": 56.4, "LC-ωPBE-D3(BJ)": 72.1, "CCSD(T)": 60.1, "ωB97M-V in C-PCM": 46.0}, {"member": "SiH(SiH₃)₂–SiH₃", "note": "Associative.", "ωB97M-V": 56.9, "PBE0-D3(BJ)": 61.0, "r²SCAN-D4": 58.8, "LC-ωPBE-D3(BJ)": 75.2, "CCSD(T)": 63.8, "ωB97M-V in C-PCM": 48.9}, {"member": "Si(SiH₃)₃–SiH₃", "note": "Associative.", "ωB97M-V": 57.7, "PBE0-D3(BJ)": 63.3, "r²SCAN-D4": 54.1, "LC-ωPBE-D3(BJ)": 77.0, "ωB97M-V in C-PCM": 51.6}], "agreement": {"margin": 4.0, "all methods": {"on_each_member's_sign": {"agree": 4, "disagree": 0}, "on_each_pair's_order": {"agree": 2, "disagree": 0, "too_close_to_tell": 4}}, "PBE0-D3(BJ) against ωB97M-V": {"on_each_member's_sign": {"agree": 4, "disagree": 0}, "on_each_pair's_order": {"agree": 2, "disagree": 0, "too_close_to_tell": 4}, "mean_difference": 4.32, "mean_absolute_difference_as_percent_of_the_mean_size": 7.9, "mean_absolute_difference_in_changes_between_members_as_percent_of_their_mean_size": 31.9}, "r²SCAN-D4 against ωB97M-V": {"on_each_member's_sign": {"agree": 4, "disagree": 0}, "on_each_pair's_order": {"agree": 2, "disagree": 0, "too_close_to_tell": 4}, "mean_difference": -0.05, "mean_absolute_difference_as_percent_of_the_mean_size": 4.0, "mean_absolute_difference_in_changes_between_members_as_percent_of_their_mean_size": 83.9}, "LC-ωPBE-D3(BJ) against ωB97M-V": {"on_each_member's_sign": {"agree": 4, "disagree": 0}, "on_each_pair's_order": {"agree": 2, "disagree": 0, "too_close_to_tell": 4}, "mean_difference": 15.6, "mean_absolute_difference_as_percent_of_the_mean_size": 28.4, "mean_absolute_difference_in_changes_between_members_as_percent_of_their_mean_size": 154.4}, "ωB97M-V in C-PCM against ωB97M-V": {"on_each_member's_sign": {"agree": 4, "disagree": 0}, "on_each_pair's_order": {"agree": 2, "disagree": 0, "too_close_to_tell": 4}, "mean_difference": -7.25, "mean_absolute_difference_as_percent_of_the_mean_size": 13.2, "mean_absolute_difference_in_changes_between_members_as_percent_of_their_mean_size": 27.4}, "CCSD(T) against ωB97M-V": {"on_each_member's_sign": {"agree": 3, "disagree": 0}, "on_each_pair's_order": {"agree": 1, "disagree": 0, "too_close_to_tell": 2}, "mean_difference": 6.2, "mean_absolute_difference_as_percent_of_the_mean_size": 11.5, "mean_absolute_difference_in_changes_between_members_as_percent_of_their_mean_size": 20.0}}}, {"quantity": "the path's highest free energy above the separate reactants at 25 °C, in kJ/mol", "methods_and_checks": ["Each cluster is a free molecule, whose name gives the bond that breaks after a dash, or as atoms 1 and 2 of its SMILES, and one step's rate isn't a film's etch rate. The functionals' values are def2-TZVPD single points by PySCF 2.15.1, in SMD water unless another continuum is named, on B3LYP-D4's structures, which a learned potential proposed, and with B3LYP-D4's vibrations. Any CCSD(T) is Psi4 1.11's DLPNO, with MP2's correction to the basis limit and ωB97M-V's solvation. The separate reactants are the cluster alone, and the etchant with its waters, each at 1 mol/L but for water, which is pure. Every method's barrier is along the path whose top is the lowest found by ωB97M-V, though it may start from a minimum beside that path, and every method's highest free energy is on that same path, which needn't be the lowest by the other methods. These calculations missed their check against measurements. ωB97M-V's barriers are 13 kJ/mol (17%) off on average for molecules in water, and order 49 of 53 clearly different pairs rightly, but its differences are about as far off as the measured ones are large. Against films' etch rates it's 27 kJ/mol (30%) off for Si, Ge and their compounds, and 44 (54%) too low for metals' oxides. It orders only 24 of 35 clear pairs of films rightly, and wrongly makes nitride faster than silica in dilute HF, and Ge slower than Si in H₂O₂.", "Water's own path also runs in such a bath, so a barrier above water's doesn't mean that this etchant slows the step."], "members": [{"member": "SiH₃–SiH₃", "ωB97M-V": 50.4, "PBE0-D3(BJ)": 53.5, "r²SCAN-D4": 49.5, "LC-ωPBE-D3(BJ)": 57.0, "CCSD(T)": 56.0, "ωB97M-V in C-PCM": 43.5}, {"member": "SiH₂(SiH₃)–SiH₃", "ωB97M-V": 54.0, "PBE0-D3(BJ)": 58.5, "r²SCAN-D4": 56.4, "LC-ωPBE-D3(BJ)": 72.1, "CCSD(T)": 60.1, "ωB97M-V in C-PCM": 46.0}, {"member": "SiH(SiH₃)₂–SiH₃", "ωB97M-V": 56.9, "PBE0-D3(BJ)": 61.0, "r²SCAN-D4": 58.8, "LC-ωPBE-D3(BJ)": 75.2, "CCSD(T)": 63.8, "ωB97M-V in C-PCM": 48.9}, {"member": "Si(SiH₃)₃–SiH₃", "ωB97M-V": 57.7, "PBE0-D3(BJ)": 63.3, "r²SCAN-D4": 54.1, "LC-ωPBE-D3(BJ)": 77.0, "ωB97M-V in C-PCM": 51.6}], "agreement": {"margin": 4.0, "all methods": {"on_each_member's_sign": {"agree": 4, "disagree": 0}, "on_each_pair's_order": {"agree": 2, "disagree": 0, "too_close_to_tell": 4}}, "PBE0-D3(BJ) against ωB97M-V": {"on_each_member's_sign": {"agree": 4, "disagree": 0}, "on_each_pair's_order": {"agree": 2, "disagree": 0, "too_close_to_tell": 4}, "mean_difference": 4.32, "mean_absolute_difference_as_percent_of_the_mean_size": 7.9, "mean_absolute_difference_in_changes_between_members_as_percent_of_their_mean_size": 31.9}, "r²SCAN-D4 against ωB97M-V": {"on_each_member's_sign": {"agree": 4, "disagree": 0}, "on_each_pair's_order": {"agree": 2, "disagree": 0, "too_close_to_tell": 4}, "mean_difference": -0.05, "mean_absolute_difference_as_percent_of_the_mean_size": 4.0, "mean_absolute_difference_in_changes_between_members_as_percent_of_their_mean_size": 83.9}, "LC-ωPBE-D3(BJ) against ωB97M-V": {"on_each_member's_sign": {"agree": 4, "disagree": 0}, "on_each_pair's_order": {"agree": 2, "disagree": 0, "too_close_to_tell": 4}, "mean_difference": 15.6, "mean_absolute_difference_as_percent_of_the_mean_size": 28.4, "mean_absolute_difference_in_changes_between_members_as_percent_of_their_mean_size": 154.4}, "ωB97M-V in C-PCM against ωB97M-V": {"on_each_member's_sign": {"agree": 4, "disagree": 0}, "on_each_pair's_order": {"agree": 2, "disagree": 0, "too_close_to_tell": 4}, "mean_difference": -7.25, "mean_absolute_difference_as_percent_of_the_mean_size": 13.2, "mean_absolute_difference_in_changes_between_members_as_percent_of_their_mean_size": 27.4}, "CCSD(T) against ωB97M-V": {"on_each_member's_sign": {"agree": 3, "disagree": 0}, "on_each_pair's_order": {"agree": 1, "disagree": 0, "too_close_to_tell": 2}, "mean_difference": 6.2, "mean_absolute_difference_as_percent_of_the_mean_size": 11.5, "mean_absolute_difference_in_changes_between_members_as_percent_of_their_mean_size": 20.0}}}]}